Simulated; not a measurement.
{"series": "Cu clusters on bare wurtzite ZnO(10-10)", "what_changes": "the number of atoms", "about": "These values are gathered from the members' own records, and the series may have further members that aren't given here. A pair of members is compared in the methods that have both. The methods disagree on it if two put it in opposite orders, each by more than any stated margin, and it's otherwise too close to tell if one is within that margin. Signs are counted likewise. A percentage is null where the mean size is within the margin. Agreement between methods doesn't show that they're right.", "quantities": [{"quantity": "binding of the last atom, against a lone adatom, in eV", "methods_and_checks": ["Slab DFT in our DFT code, on the lowest flat and heaped clusters that a search with learned potentials and DFT found. Each semilocal method relaxed those, and any hybrid's or VASP's values are single points. A positive binding is a gain. One that breaks or much stretches a bond of the slab counts as reacted, and is used only where no other was found, or where most clusters react. A cluster is heaped if an atom sits on top of others, or stands over 1.2 Å above one and clearly further from the slab, so an upright one counts. Any other is called flat, and can be tilted, puckered or even three-dimensional. Either may be a saddle. This method missed our own marks against measurements. In r²SCAN+rVV10, dimers' binding on metals had a median error of 47% (0.09 eV; always guessing the measured median gives 34%), too strong in 6 of 14, with the right sign in 10 of 11 changes over 0.1 eV. Lone atoms' binding, nearly all on metals, had a median error of 26% (0.53 eV; always guessing the measured median gives 15%), too strong in 21 of 26, with the right sign in 48 of 62 changes over 0.1 eV. Whether the flat cluster of six is the lower gave the observed wetting in 50 of 59 pairs, and wrongly said 'wets' in 9 and 'does not wet' in 0, while guessing that metals alone are wetted gets 50. No nitride, silica or passivated face was among these. The search can miss a form's lowest cluster, and the slab, its mesh or a sheet's cell can be too small. A search of twice the effort from another seed, on 25 random pairs whose surface mostly stays intact, ended over 0.1 eV lower for 8 of 129 structures and as much higher for 1 (by at most 1.2 eV, or 11% of that one's binding against free atoms). It found 6 forms that the first hadn't, and missed 3. With a denser mesh (and a metal one layer thicker) or a wider sheet, the binding per atom of 12 clusters of four against free atoms moved by at most 0.09 eV (2%). Heaped less flat moved by at most 0.11 eV (10% of its mean size), but for one case whose new search missed the lowest heap, by 2.0 eV."], "members": [{"member": "2 atoms", "r²SCAN+rVV10": 1.13, "PBEsol": 1.32, "rev-vdW-DF2": 1.17, "HSE06+D3(BJ)": 1.17}, {"member": "3 atoms", "r²SCAN+rVV10": 1.01, "PBEsol": 1.11, "rev-vdW-DF2": 0.83}, {"member": "4 atoms", "note": "Its flat form's atoms differ in height by 1.0 Å, so that form isn't a level layer.", "r²SCAN+rVV10": 1.07, "PBEsol": 1.21, "rev-vdW-DF2": 1.06}, {"member": "5 atoms", "r²SCAN+rVV10": 1.16, "PBEsol": 1.3, "rev-vdW-DF2": 1.05}, {"member": "6 atoms", "r²SCAN+rVV10": 1.37, "PBEsol": 1.47, "rev-vdW-DF2": 1.22}], "agreement": {"margin": 0.05, "all methods": {"on_each_member's_sign": {"agree": 5, "disagree": 0}, "on_each_pair's_order": {"agree": 7, "disagree": 0, "too_close_to_tell": 3}}, "PBEsol against r²SCAN+rVV10": {"on_each_member's_sign": {"agree": 5, "disagree": 0}, "on_each_pair's_order": {"agree": 9, "disagree": 0, "too_close_to_tell": 1}, "mean_difference": 0.134, "mean_absolute_difference_as_percent_of_the_mean_size": 11.7, "mean_absolute_difference_in_changes_between_members_as_percent_of_their_mean_size": 27.2}, "rev-vdW-DF2 against r²SCAN+rVV10": {"on_each_member's_sign": {"agree": 5, "disagree": 0}, "on_each_pair's_order": {"agree": 7, "disagree": 0, "too_close_to_tell": 3}, "mean_difference": -0.082, "mean_absolute_difference_as_percent_of_the_mean_size": 8.5, "mean_absolute_difference_in_changes_between_members_as_percent_of_their_mean_size": 71.6}}}, {"quantity": "energy per atom over the bulk metal, in eV", "methods_and_checks": ["Slab DFT in our DFT code, on the lowest flat and heaped clusters that a search with learned potentials and DFT found. Each semilocal method relaxed those, and any hybrid's or VASP's values are single points. A positive binding is a gain. One that breaks or much stretches a bond of the slab counts as reacted, and is used only where no other was found, or where most clusters react. A cluster is heaped if an atom sits on top of others, or stands over 1.2 Å above one and clearly further from the slab, so an upright one counts. Any other is called flat, and can be tilted, puckered or even three-dimensional. Either may be a saddle. This method missed our own marks against measurements. In r²SCAN+rVV10, dimers' binding on metals had a median error of 47% (0.09 eV; always guessing the measured median gives 34%), too strong in 6 of 14, with the right sign in 10 of 11 changes over 0.1 eV. Lone atoms' binding, nearly all on metals, had a median error of 26% (0.53 eV; always guessing the measured median gives 15%), too strong in 21 of 26, with the right sign in 48 of 62 changes over 0.1 eV. Whether the flat cluster of six is the lower gave the observed wetting in 50 of 59 pairs, and wrongly said 'wets' in 9 and 'does not wet' in 0, while guessing that metals alone are wetted gets 50. No nitride, silica or passivated face was among these. The search can miss a form's lowest cluster, and the slab, its mesh or a sheet's cell can be too small. A search of twice the effort from another seed, on 25 random pairs whose surface mostly stays intact, ended over 0.1 eV lower for 8 of 129 structures and as much higher for 1 (by at most 1.2 eV, or 11% of that one's binding against free atoms). It found 6 forms that the first hadn't, and missed 3. With a denser mesh (and a metal one layer thicker) or a wider sheet, the binding per atom of 12 clusters of four against free atoms moved by at most 0.09 eV (2%). Heaped less flat moved by at most 0.11 eV (10% of its mean size), but for one case whose new search missed the lowest heap, by 2.0 eV."], "members": [{"member": "2 atoms", "r²SCAN+rVV10": 1.47, "PBEsol": 1.49, "rev-vdW-DF2": 1.22}, {"member": "3 atoms", "r²SCAN+rVV10": 1.32, "PBEsol": 1.34, "rev-vdW-DF2": 1.14}, {"member": "4 atoms", "note": "Its flat form's atoms differ in height by 1.0 Å, so that form isn't a level layer.", "r²SCAN+rVV10": 1.23, "PBEsol": 1.24, "rev-vdW-DF2": 1.04}, {"member": "5 atoms", "r²SCAN+rVV10": 1.16, "PBEsol": 1.16, "rev-vdW-DF2": 0.99}, {"member": "6 atoms", "r²SCAN+rVV10": 1.07, "PBEsol": 1.08, "rev-vdW-DF2": 0.92}], "agreement": {"margin": 0.04, "all methods": {"on_each_member's_sign": {"agree": 5, "disagree": 0}, "on_each_pair's_order": {"agree": 10, "disagree": 0}}, "PBEsol against r²SCAN+rVV10": {"on_each_member's_sign": {"agree": 5, "disagree": 0}, "on_each_pair's_order": {"agree": 10, "disagree": 0}, "mean_difference": 0.012, "mean_absolute_difference_as_percent_of_the_mean_size": 1.0, "mean_absolute_difference_in_changes_between_members_as_percent_of_their_mean_size": 5.2}, "rev-vdW-DF2 against r²SCAN+rVV10": {"on_each_member's_sign": {"agree": 5, "disagree": 0}, "on_each_pair's_order": {"agree": 10, "disagree": 0}, "mean_difference": -0.188, "mean_absolute_difference_as_percent_of_the_mean_size": 15.0, "mean_absolute_difference_in_changes_between_members_as_percent_of_their_mean_size": 22.9}}}, {"quantity": "heaped less flat, for the whole cluster (positive if flat is lower), in eV", "methods_and_checks": ["Slab DFT in our DFT code, on the lowest flat and heaped clusters that a search with learned potentials and DFT found. Each semilocal method relaxed those, and any hybrid's or VASP's values are single points. A positive binding is a gain. One that breaks or much stretches a bond of the slab counts as reacted, and is used only where no other was found, or where most clusters react. A cluster is heaped if an atom sits on top of others, or stands over 1.2 Å above one and clearly further from the slab, so an upright one counts. Any other is called flat, and can be tilted, puckered or even three-dimensional. Either may be a saddle. This method missed our own marks against measurements. In r²SCAN+rVV10, dimers' binding on metals had a median error of 47% (0.09 eV; always guessing the measured median gives 34%), too strong in 6 of 14, with the right sign in 10 of 11 changes over 0.1 eV. Lone atoms' binding, nearly all on metals, had a median error of 26% (0.53 eV; always guessing the measured median gives 15%), too strong in 21 of 26, with the right sign in 48 of 62 changes over 0.1 eV. Whether the flat cluster of six is the lower gave the observed wetting in 50 of 59 pairs, and wrongly said 'wets' in 9 and 'does not wet' in 0, while guessing that metals alone are wetted gets 50. No nitride, silica or passivated face was among these. The search can miss a form's lowest cluster, and the slab, its mesh or a sheet's cell can be too small. A search of twice the effort from another seed, on 25 random pairs whose surface mostly stays intact, ended over 0.1 eV lower for 8 of 129 structures and as much higher for 1 (by at most 1.2 eV, or 11% of that one's binding against free atoms). It found 6 forms that the first hadn't, and missed 3. With a denser mesh (and a metal one layer thicker) or a wider sheet, the binding per atom of 12 clusters of four against free atoms moved by at most 0.09 eV (2%). Heaped less flat moved by at most 0.11 eV (10% of its mean size), but for one case whose new search missed the lowest heap, by 2.0 eV."], "members": [{"member": "3 atoms", "r²SCAN+rVV10": 0.7, "PBEsol": 0.45, "rev-vdW-DF2": 0.38}, {"member": "4 atoms", "note": "Its flat form's atoms differ in height by 1.0 Å, so that form isn't a level layer.", "r²SCAN+rVV10": 0.55, "PBEsol": 0.49, "rev-vdW-DF2": 0.39, "HSE06+D3(BJ)": 0.46}, {"member": "5 atoms", "r²SCAN+rVV10": 0.42, "PBEsol": 0.29, "rev-vdW-DF2": 0.35}, {"member": "6 atoms", "r²SCAN+rVV10": 0.21, "PBEsol": 0.14, "rev-vdW-DF2": 0.15, "HSE06+D3(BJ)": 0.02}], "agreement": {"margin": 0.05, "all methods": {"on_each_member's_sign": {"agree": 3, "disagree": 0, "too_close_to_tell": 1}, "on_each_pair's_order": {"agree": 3, "disagree": 0, "too_close_to_tell": 3}}, "PBEsol against r²SCAN+rVV10": {"on_each_member's_sign": {"agree": 4, "disagree": 0}, "on_each_pair's_order": {"agree": 5, "disagree": 0, "too_close_to_tell": 1}, "mean_difference": -0.128, "mean_absolute_difference_as_percent_of_the_mean_size": 27.1, "mean_absolute_difference_in_changes_between_members_as_percent_of_their_mean_size": 39.4}, "rev-vdW-DF2 against r²SCAN+rVV10": {"on_each_member's_sign": {"agree": 4, "disagree": 0}, "on_each_pair's_order": {"agree": 3, "disagree": 0, "too_close_to_tell": 3}, "mean_difference": -0.152, "mean_absolute_difference_as_percent_of_the_mean_size": 32.4, "mean_absolute_difference_in_changes_between_members_as_percent_of_their_mean_size": 54.4}, "HSE06+D3(BJ) against r²SCAN+rVV10": {"on_each_member's_sign": {"agree": 1, "disagree": 0, "too_close_to_tell": 1}, "on_each_pair's_order": {"agree": 1, "disagree": 0}, "mean_difference": -0.14, "mean_absolute_difference_as_percent_of_the_mean_size": 36.8, "mean_absolute_difference_in_changes_between_members_as_percent_of_their_mean_size": 29.4}}}]}